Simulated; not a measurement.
{"film": "amorphous In–Ga–Zn oxide (In:Ga:Zn = 1:1:4)", "defect": "one H in an oxygen vacancy", "series": "Single H atoms in oxygen vacancies in amorphous In–Ga–Zn oxide (In:Ga:Zn = 1:1:4), from site to site", "method": "Plane-wave PAW DFT in our DFT code, at the one k-point (¼, ¼, ¼) and at the film's own fixed lattice. r²SCAN found the structures, with the middle of a smooth cutoff at 330 eV in the searches and then at 540 eV. HSE06, DD-PBE0 and HISS are single points at those structures, at 510 eV. DD-PBE0 has 1/ε∞ = 0.272 of exact exchange, by the film's calculated ε∞, and HISS is a double range-separated hybrid. An even number of electrons was relaxed without spin, and then tested for a lower magnetic state in r²SCAN, but in the hybrids only at saddles with a narrow gap. \"HSE06, relaxed\" is no single point, but has each structure converged again in HSE06. At each charge DFT relaxed starting structures about the site, and for a full shell that stayed there a learned potential proposed more. The lowest form at the site was taken, which needn't be the lowest in the cell. Where hops were searched, it then settled, step by step, into any lower minimum that it reaches with its electrons kept, either over less than 0.2 eV or, if that minimum is no hop away, by a way no higher than its lowest hop. Values are for the settled form unless they say otherwise. Only forms with the H on metal were searched, and a hydroxyl beside trapped electrons may lie lower. Further electrons count as the defect's if a metal within 4.2 Å of the H has a good share of them, so their trap may be a new bond beside it. Some starts at −1 moved metals or an O by 1 to 3 Å to make room for one, and how fast such a form arises is unknown. The learned potential followed up only the first round of those starts, and only where that gave a new or lower form. A hop moves an O or H by over 1.5 Å to another site, or changes what an H is bonded to. It keeps any trapped electrons at every minimum and saddle on its way, and in r²SCAN has a barrier back of at least 0.15 eV. Its barrier is r²SCAN's highest saddle over the start, with no zero-point energy or correction for images. Where it has several, those within 0.1 eV of that one were tested too, and some lower ones, as where its prefactor is large. Its rate adds the waiting time over any of them that lengthens the wait by a quarter or more in some method. An untested one may still be the slowest. A rate is along that one way, and counts no time in any minimum but the start. A hop's end may fall further. A single hop may be undone, so these aren't the activation energies of diffusion. Climbing-image nudged elastic bands (NEBs) ran towards the likeliest neighbouring minima. A saddle was sought at each hump, and any that converged was relaxed down both sides, until saddles, or NEBs with no hump, joined the two ends, or a few rounds had run. The lowest hops found are given, with each sort of end in turn. Rates are from harmonic transition-state theory with quantum modes and no thermal expansion, times Skodje and Truhlar's tunnelling factor for a parabolic barrier. A prefactor is one saddle's rate divided by exp(−barrier/kT), so it includes the zero-point energy, which the barrier leaves out. Every method's rate has r²SCAN's prefactor, in which any other mode within 15 cm⁻¹ of zero counts as 15. The modes are the whole cell's, at the lower cutoff. Structures and charges are r²SCAN's. In, Ga and Zn count as bonded to O within 2.65, 2.35 and 2.5 Å, and to H within 2.45, 2.2 and 2.25. A bond to O is broken or made if it passes that by 0.15 Å on both sides. Coordinates are in Å from the O, the vacant site, the H or the middle of two H.", "film's_making": "The film is modelled by 6 cubic, periodic and stoichiometric cells of 156 atoms, with no surface and no hydrogen of their own. A learned potential cooled each from a melt, at 10 K/ps from 1,900 to 700 K, at no pressure. 2 more of this film's cells were dropped for beginning to crystallise. r²SCAN relaxed the cells to zero pressure, though a cube keeps a shear stress of about 1 GPa, and aged them: it put a vacancy (neutral, and +2) or a proton at each O, or a hydride beside each metal atom, relaxed, undid that and relaxed again, and kept any form that was over 0.04 eV lower with no O–O or metal–metal bond. A wider search can still find lower ones. A sputtered or ALD film isn't made so, and its structure may differ.", "known_errors": "At 34 sites r²SCAN's search was repeated with twice the effort and another seed. Of their 50 lowest barriers, 37 stayed within 0.05 eV. The rest moved by a median of 24%, and three several-fold, mostly as the defect began in another form. At the full cutoff and with opposite finite differences, 12 hops' r²SCAN prefactors moved by 0.08 of a decade (root mean square; 20%), but the harmonic approximation itself wasn't tested. Converged again in cells eight times as large, in r²SCAN at the lower cutoff, 61 barriers moved by 0.10 eV (root mean square; 12% of their mean), and most where the defect rearranges the film widely. Nine more had saddles whose filled level lay over r²SCAN's conduction edge or within 0.3 eV of it, and at least four of those ionised. Even with their electrons kept at the defect, the nine fell by 25% on average (17% in HSE06 at those structures), and two by over 75%. At the same structures, 31 r²SCAN barriers differed in VASP by 0.05 eV (root mean square; 6%). Against the RPA at the same structures, 36 barriers of defects with H were on average 12% lower in r²SCAN, and 7 to 8% in HSE06 and DD-PBE0, while HISS's scattered by 12%. For 24 of bare vacancies, the root mean square difference was 5% in HSE06 and DD-PBE0, 10% in r²SCAN and 14% in HISS.", "lab_check": "We found no measured barrier or rate that is known to be this defect's, so these values are unchecked. Models of films' anneals and transistors' drift that were built on like calculations have missed their tests against measurements.", "cell": {"atoms": "In12 Ga12 Zn48 O84", "side_Å": 12.49, "film's_density_g/cm³": 5.7}, "site": "cell 1, site 103 (Zn4), an O that was chosen at random, apart from its cell's others", "charges": [{"charge": "+1", "start": {"vacant_O_site_in_the_perfect_film": {"its_metals_(and_how_many_O_each_has)": "Zn at 1.99 Å (4 O), Zn at 2.03 Å (5 O), Zn at 2.04 Å (4 O), Zn at 2.09 Å (4 O)", "Bader_charge_e": -1.3, "electron's_potential_energy_over_the_mean_at_O_eV": -0.02}, "hydrogen_is": "H on metal", "hydrogen": [{"nearest_O_Å": 2.728, "its_metals": "Zn at 1.70 Å (3 O), Zn at 1.79 Å (4 O)", "Bader_charge_e": -0.45}]}, "search": "36 relaxations at neighbouring places, 26 NEBs and 33 saddles", "hops": [{"hop": "from H on metal to a hydroxyl", "saddles_on_the_way": 2, "H_moves_Å": [2.1], "film's_change": {"furthest_move": "O by 0.75 Å", "move_over_0.5_Å": "1 O and 1 Zn", "bonds_broken": "2 Zn–O", "bonds_made": "1 Ga–O and 1 Zn–O"}, "saddle": {"its_unstable_mode_moves_most": "H", "hydrogen": [{"nearest_O_Å": 1.399, "next_O_Å": 2.71, "between_those_O_Å": 3.09, "nearest_O's_metals": "Zn at 1.92 Å (4 O), Zn at 2.08 Å (4 O), Zn at 2.09 Å (5 O)", "its_metals": "Zn at 1.79 Å (3 O), Zn at 2.11 Å (3 O)", "Bader_charge_e": 0.0}], "atoms_within_3.5_Å_of_the_moving_H_xyz": "H 0.00 0.00 0.00; O 0.98 -0.53 0.85; Zn -1.46 -1.03 0.10; Zn -0.86 0.69 -1.80; Zn 1.53 1.47 1.01; O -0.54 -2.45 -1.02; O 0.71 -0.08 -2.80; Zn 2.30 -1.77 0.24; Zn 0.32 -1.80 2.38; O -1.70 -1.53 2.00; Zn -0.42 3.21 -0.47; Zn 2.40 0.64 -2.14; Zn 0.61 -2.00 -2.61; O 2.96 1.56 -0.42; O 0.62 3.20 1.19; O -2.36 -0.45 -2.52", "imaginary_wavenumber_cm⁻¹": 1376}, "end": {"hydrogen_is": "a hydroxyl", "hydrogen": [{"nearest_O_Å": 0.977, "next_O_Å": 2.32, "between_those_O_Å": 3.06, "nearest_O's_metals": "Zn at 1.93 Å (4 O), Zn at 2.11 Å (5 O), Zn at 2.28 Å (4 O)", "Bader_charge_e": 0.54}], "trapped_electrons": {"of_the_highest_filled_level": "Zn with 3 O has 16% (and gains 0.52 e), Zn with 3 O has 13% (and gains 0.41 e), Zn with 3 O has 9% (and gains 0.20 e)", "closest_of_those_metals": "Zn–Zn at 2.60 Å, against 2.95 in the perfect film"}}, "end_over_the_start_eV": {"r²SCAN": 0.71, "HSE06": 0.75, "DD-PBE0": 0.8, "HISS": 1.03, "HSE06, relaxed": 0.74}, "barrier_eV": {"r²SCAN": 1.42, "HSE06": 1.55, "DD-PBE0": 1.6, "HISS": 1.87, "HSE06, relaxed": 1.55}, "barrier's_range_across_methods": {"eV": 0.44, "percent_of_their_mean": 28}, "zero-point_change_eV": -0.08, "rates": {"100 °C": {"prefactor_THz": 550.0, "log10_of_the_rate_per_second": {"r²SCAN": -4.5, "HSE06": -6.2, "DD-PBE0": -6.9, "HISS": -10.5, "HSE06, relaxed": -6.2}, "range_in_decades": 6.0, "H's_rate_over_D's": 4.7}, "250 °C": {"prefactor_THz": 140.0, "log10_of_the_rate_per_second": {"r²SCAN": 0.4, "HSE06": -0.8, "DD-PBE0": -1.3, "HISS": -3.9, "HSE06, relaxed": -0.8}, "range_in_decades": 4.3, "H's_rate_over_D's": 2.2}, "400 °C": {"prefactor_THz": 91.0, "log10_of_the_rate_per_second": {"r²SCAN": 3.3, "HSE06": 2.3, "DD-PBE0": 1.9, "HISS": 0.0, "HSE06, relaxed": 2.4}, "range_in_decades": 3.3, "H's_rate_over_D's": 1.8}}}, {"hop": "from H on metal to a hydroxyl", "saddles_on_the_way": 2, "H_moves_Å": [2.04], "film's_change": {"furthest_move": "O by 0.86 Å", "move_over_0.5_Å": "1 O", "bonds_broken": "1 In–O and 1 Zn–O", "bonds_made": "1 Zn–O"}, "saddle": {"its_unstable_mode_moves_most": "H", "hydrogen": [{"nearest_O_Å": 1.363, "next_O_Å": 2.78, "between_those_O_Å": 3.24, "nearest_O's_metals": "Zn at 1.96 Å (4 O), Zn at 1.96 Å (4 O), Zn at 2.08 Å (4 O)", "its_metals": "Zn at 2.02 Å (4 O), Zn at 2.10 Å (3 O)", "Bader_charge_e": 0.03}], "atoms_within_3.5_Å_of_the_moving_H_xyz": "H 0.00 0.00 0.00; O 0.59 1.03 0.68; Zn -0.24 -2.00 -0.01; Zn -0.19 -0.43 -2.05; Zn 0.25 2.06 -0.95; Zn 2.23 -0.03 0.70; O 1.79 -1.98 0.79; Zn -2.75 1.42 0.05; In -1.51 -0.83 2.66; Zn 0.35 2.06 2.47; O -0.33 1.41 -2.91; O -2.82 0.32 1.61; O -1.59 2.80 -0.71; O -0.89 -2.63 1.80"}, "end": {"hydrogen_is": "a hydroxyl", "hydrogen": [{"nearest_O_Å": 0.972, "next_O_Å": 2.23, "between_those_O_Å": 2.75, "nearest_O's_metals": "Zn at 2.01 Å (4 O), Zn at 2.02 Å (4 O), Zn at 2.18 Å (4 O)", "Bader_charge_e": 0.54}], "trapped_electrons": {"of_the_highest_filled_level": "Zn with 3 O has 16% (and gains 0.48 e), Zn with 4 O has 13% (and gains 0.36 e), Zn with 4 O has 4% (and gains 0.07 e)", "closest_of_those_metals": "Zn–Zn at 2.63 Å, against 2.95 in the perfect film"}}, "end_over_the_start_eV": {"r²SCAN": 0.79, "HSE06": 0.82, "DD-PBE0": 0.89, "HISS": 1.13, "HSE06, relaxed": 0.78}, "barrier_eV": {"r²SCAN": 1.49, "HSE06": 1.54, "DD-PBE0": 1.59, "HISS": 1.84, "HSE06, relaxed": 1.53}, "barrier's_range_across_methods": {"eV": 0.35, "percent_of_their_mean": 22}, "notes": ["At the end, in r²SCAN, the highest filled level lies over the conduction edge or within 0.3 eV of it, so in a larger cell the band may take its electrons.", "It has no rates, as the start or the saddle has another imaginary mode, or the saddle none."]}, {"hop": "H moves among the metals", "saddles_on_the_way": 2, "H_moves_Å": [3.49], "film's_change": {"furthest_move": "O by 0.61 Å", "move_over_0.5_Å": "1 O and 1 Zn", "bonds_broken": "1 Zn–O", "bonds_made": "1 Zn–O"}, "saddle": {"its_unstable_mode_moves_most": "H", "hydrogen": [{"nearest_O_Å": 2.209, "its_metals": "Zn at 1.77 Å (4 O), Zn at 1.88 Å (3 O), Zn at 2.00 Å (4 O)", "Bader_charge_e": -0.44}], "atoms_within_3.5_Å_of_the_moving_H_xyz": "H 0.00 0.00 0.00; Zn 0.78 0.64 -1.45; Zn 0.55 -1.55 0.90; Zn 0.03 1.38 1.45; O -0.89 -0.72 1.89; O 1.66 1.69 0.19; O -0.84 -0.07 -2.35; O 2.38 -0.64 -1.23; Zn -0.91 -1.97 -2.01; Ga 2.97 0.35 0.24; O 2.43 -0.96 1.53; O -1.95 -2.41 -0.36; Zn -2.66 -1.32 1.13; Zn -2.48 0.82 -2.02; O 1.29 -3.22 0.21", "imaginary_wavenumber_cm⁻¹": 262}, "end": {"hydrogen_is": "H on metal", "hydrogen": [{"nearest_O_Å": 2.363, "its_metals": "Zn at 1.65 Å (3 O), Zn at 1.81 Å (4 O), Zn at 2.04 Å (4 O)", "Bader_charge_e": -0.47}]}, "end_over_the_start_eV": {"r²SCAN": 1.69, "HSE06": 1.72, "DD-PBE0": 1.75, "HISS": 1.92, "HSE06, relaxed": 1.72}, "barrier_eV": {"r²SCAN": 2.18, "HSE06": 2.24, "DD-PBE0": 2.28, "HISS": 2.53, "HSE06, relaxed": 2.24}, "barrier's_range_across_methods": {"eV": 0.35, "percent_of_their_mean": 15}, "zero-point_change_eV": -0.08, "rates": {"100 °C": {"prefactor_THz": 300.0, "log10_of_the_rate_per_second": {"r²SCAN": -15.0, "HSE06": -15.8, "DD-PBE0": -16.3, "HISS": -19.8, "HSE06, relaxed": -15.8}, "range_in_decades": 4.8, "H's_rate_over_D's": 1.3}, "250 °C": {"prefactor_THz": 220.0, "log10_of_the_rate_per_second": {"r²SCAN": -6.7, "HSE06": -7.3, "DD-PBE0": -7.6, "HISS": -10.1, "HSE06, relaxed": -7.3}, "range_in_decades": 3.4, "H's_rate_over_D's": 1.2}, "400 °C": {"prefactor_THz": 190.0, "log10_of_the_rate_per_second": {"r²SCAN": -2.0, "HSE06": -2.5, "DD-PBE0": -2.8, "HISS": -4.7, "HSE06, relaxed": -2.5}, "range_in_decades": 2.6, "H's_rate_over_D's": 1.2}}}]}], "note_on_the_runs": "A run of rough relaxations has up to four, with the time of all and the steps of the longest.", "run_times": ["rough r²SCAN relaxations of a search, in our DFT code, 9 runs (156 atoms): 227 to 708 s each on 8 vCPUs (AMD EPYC, Intel Xeon).", "rough r²SCAN bands, with their saddles and descents, in our DFT code, 26 runs (156 atoms): 227 to 1,587 s each on 8 vCPUs (AMD EPYC, Intel Xeon).", "r²SCAN saddle search and single point, in our DFT code, 3 runs (156 atoms): 191 to 244 s each on 8 vCPUs (AMD EPYC).", "single points in HSE06, DD-PBE0, HISS, with the search for lower states, in our DFT code, 6 runs (156 atoms): 37 to 121 s each on one H200.", "HSE06 saddle search and single point, in our DFT code, 3 runs (156 atoms): 23 to 36 s each on one H200.", "r²SCAN relaxation and single point, in our DFT code, 3 runs (156 atoms): 203 to 269 s each on 8 vCPUs (AMD EPYC).", "HSE06 relaxation and single point, in our DFT code, 3 runs (156 atoms): 20 to 28 s each on one H200.", "the whole cell's rough r²SCAN force constants, by finite differences, in our DFT code, 4 runs (156 atoms): 169 to 184 s each on one H200."]}